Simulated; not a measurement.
{"formula": "Ba3Pt8Zn", "space_group": "R3m", "property": "plasma frequency and Fermi velocity", "method": {"name": "r²SCAN", "program": "The DFT code and BoltzTraP2 26.3.1", "known_error": "In our tests on 28 metals, its plasma frequencies missed the measured ones by 13% in the median and were mostly too high, most of all in the magnets Fe and FeSn, at 1.7 and 2.6 times the measured."}, "notes": ["BoltzTraP2 interpolated the bands from 266 irreducible k-points. The sums over the Fermi surface are at 300 K, without spin–orbit coupling. The plasma frequency is Drude's, unscreened. All electrons are taken to have one mean free path λ, which isn't calculated. Correlations that make electrons heavier are left out."], "caution": "The crystal's structure or ground state is in some doubt; see the notes after the results.", "structure": {"cell": {"a": 5.579, "c": 27.104}, "sites": [["Ba", "3a", 0, 0, 0], ["Ba", "3a", 0, 0, 0.1281], ["Ba", "3a", 0, 0, 0.5112], ["Pt", "3a", 0, 0, 0.3142], ["Pt", "3a", 0, 0, 0.8156], ["Pt", "9b", 0.1659, 0.8341, 0.9011], ["Pt", "9b", 0.1683, 0.8317, 0.3962], ["Zn", "3a", 0, 0, 0.6457]], "relaxed_in": "r²SCAN", "starting_structure": "a guess, made by putting other elements into a known structure and scaling its cell"}, "values": {"plasma_frequency_eV": 3.59, "rms_fermi_velocity_1e5_m_per_s": 5.52, "resistivity_times_mean_free_path_1e-16_ohm_m2": 21.8, "lowest_plasma_frequency_eV": 3.5, "highest_plasma_frequency_eV": 3.63, "resistivity_times_mean_free_path_along_best_axis_1e-16_ohm_m2": 21.2, "resistivity_times_mean_free_path_along_worst_axis_1e-16_ohm_m2": 23.0}, "ground_state": {"method": "r²SCAN", "program": "dft", "energy_above_hull_meV_per_atom": 86, "magnetic_order": "none"}, "notes_on_the_results": {"notes": ["The plasma frequency is 3.63 eV in the ab plane and 3.50 along c, with a root mean square of 3.59. On their own k-mesh, these sums have 0.33 states per eV and atom at the Fermi level.", "The resistivity times λ is 21.2 × 10⁻¹⁶ Ω m² in the ab plane and 23.0 along c, with a harmonic mean of 21.8.", "The remaining notes are on the crystal's structure and ground state.", "The crystal's relaxation moved far from the starting structure."]}, "run_times": {"this_property": ["r²SCAN single point with band energies (12 atoms, 196 k-points, bands at 42 k-points): 28 s on 4 vCPUs (AMD EPYC).", "r²SCAN single point with band energies, 4 runs (12 atoms, 196 k-points): from 16 s (bands at 98 k-points) to 46 s (bands at 320 k-points) on 16 vCPUs (AMD EPYC), summing to 2.0 min.", "BoltzTraP2, band interpolation and Boltzmann transport, 3 runs (12 atoms, 7 bands): from 4 s (42 irreducible k-points) to 4 s (266 irreducible k-points) on 4 vCPUs (Intel Xeon), summing to 12 s.", "Together these used 35 vCPU-minutes."]}}